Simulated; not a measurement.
{"material": "amorphous Sb₂₀As₁₃Se₆₇", "family": "chalcogenide glasses", "design": {"Ge": 0, "As": 13, "Sb": 20, "Si": 0, "Ga": 0, "chalcogens": {"Se": 100}}, "nominal_atomic_percent": {"Sb": 20, "As": 13, "Se": 67.0}, "method": "One small cell of this glass. Two learned potentials were used, both NEPs fitted to r²SCAN-D3. The second is the first, fitted further with 1,739 structures of Sb with S, Se or Te. The second quenched this cell from the melt, at the density of its own larger glasses. The first's quench, which is also among the runs, only gave the glass's own record its density. r²SCAN-D3 in the DFT code relaxed the atoms without spin, with the volume held, and HSE06 was run on the result. A gap lies between a cell's highest filled and lowest empty levels at Γ. The gap without tail states leaves about four orbitals per hundred atoms out of each band. The formation energy is from the elements' crystals, with no correction. The quench is many orders of magnitude faster than any real melt's, and the glass has no hydrogen or pores, so a deposited film may be denser or lighter. This composition may crystallise or unmix when it is really melted. The potentials' structures are approximate, which can leave the gaps a little too narrow, and the second's haven't been compared with measurements. No glass with Sb and without Ge was compared with measurements.", "check_against_measurements": "None of these values has been checked against measurements.", "atoms_in_the_cell": {"As": 10, "Sb": 16, "Se": 53}, "shows_crystalline_order": false, "formation_energy_ev_per_atom": -0.094, "r2scan_gap_ev": null, "r2scan_gap_without_tail_states_ev": 1.609, "hse06_gap_ev": null, "hse06_gap_without_tail_states_ev": 2.063, "relaxation": {"converged": true, "largest_force_left_ev_per_angstrom": 0.035}, "structure_from_the_learned_potential": {"cubic_cell_side_angstrom": 13.349, "positions_angstrom": {"As": [[5.546, 0.221, 10.511], [6.655, 10.838, 0.779], [0.485, 0.229, 12.445], [2.427, 9.929, 2.747], [9.072, 3.844, 12.9], [5.813, 4.743, 1.209], [9.781, 11.954, 2.447], [9.639, 6.383, 8.612], [2.592, 1.599, 7.642], [7.663, 1.141, 3.16]], "Sb": [[7.226, 8.905, 4.119], [9.204, 12.225, 7.247], [0.588, 8.335, 8.283], [1.521, 3.339, 0.531], [1.155, 3.982, 4.931], [12.037, 7.908, 5.154], [11.19, 5.433, 2.199], [4.019, 12.06, 5.397], [6.934, 6.615, 11.42], [5.285, 3.625, 6.692], [0.544, 9.767, 12.617], [12.68, 0.037, 6.517], [12.513, 6.185, 11.169], [3.524, 6.682, 3.623], [9.672, 12.127, 10.912], [9.102, 5.78, 5.112]], "Se": [[9.164, 0.669, 1.347], [4.566, 8.182, 8.822], [12.26, 2.665, 0.707], [6.02, 9.508, 7.546], [7.823, 12.164, 3.929], [0.991, 6.753, 2.734], [0.791, 1.655, 10.413], [1.99, 10.571, 8.206], [4.658, 11.321, 10.914], [3.873, 3.249, 8.811], [2.647, 5.887, 5.948], [0.217, 0.545, 4.053], [5.48, 1.116, 2.048], [1.161, 6.156, 0.484], [9.034, 10.408, 0.711], [7.693, 0.416, 11.538], [0.617, 2.953, 7.284], [11.03, 8.396, 11.141], [10.688, 1.643, 5.913], [8.755, 4.523, 7.373], [4.872, 9.434, 5.446], [9.832, 8.081, 6.777], [8.575, 10.564, 9.173], [2.885, 9.799, 0.404], [8.039, 4.335, 10.809], [11.317, 11.194, 6.09], [1.603, 11.089, 5.934], [4.773, 5.814, 12.676], [1.201, 11.754, 11.087], [7.107, 1.821, 7.372], [5.968, 13.24, 8.079], [3.643, 1.937, 5.433], [3.988, 4.263, 2.734], [12.657, 11.407, 1.01], [11.951, 9.65, 9.379], [10.57, 0.296, 8.988], [6.402, 10.058, 11.83], [2.436, 0.765, 0.29], [12.148, 5.307, 5.351], [11.78, 2.025, 3.828], [1.451, 7.389, 10.521], [5.85, 6.246, 9.055], [11.086, 2.766, 11.99], [6.617, 6.412, 4.621], [9.156, 4.094, 3.062], [11.895, 5.519, 8.719], [9.94, 6.052, 13.308], [5.914, 2.513, 0.214], [1.378, 3.759, 11.288], [0.06, 10.507, 3.032], [3.506, 12.051, 2.887], [10.406, 7.828, 3.121], [6.012, 8.781, 1.845]]}}, "structure_relaxed_by_dft": {"cubic_cell_side_angstrom": 13.349, "positions_angstrom": {"As": [[5.269, 0.292, 10.721], [7.1, 10.723, 0.864], [0.684, 0.417, 12.364], [2.557, 9.788, 2.613], [9.025, 3.755, 12.826], [5.768, 4.634, 1.34], [9.839, 11.888, 2.696], [9.538, 6.27, 8.559], [2.499, 1.671, 7.84], [8.156, 1.25, 3.699]], "Sb": [[7.35, 8.59, 4.007], [9.528, 12.545, 6.913], [0.143, 8.979, 8.197], [1.104, 3.604, 0.51], [1.043, 4.135, 5.045], [11.973, 7.668, 5.192], [11.323, 5.61, 1.872], [4.353, 11.983, 5.044], [6.778, 6.383, 11.39], [5.388, 3.212, 6.646], [0.637, 10.117, 12.569], [13.053, 0.017, 6.44], [12.448, 6.59, 11.138], [3.594, 6.642, 3.54], [9.338, 12.207, 10.606], [8.86, 5.369, 5.03]], "Se": [[8.835, 0.438, 1.555], [4.767, 8.432, 8.855], [11.982, 2.519, 0.552], [6.111, 9.592, 7.357], [7.93, 11.452, 4.118], [0.905, 6.78, 3.042], [0.586, 1.945, 10.392], [2.116, 10.682, 8.038], [4.821, 11.385, 11.561], [4.036, 3.262, 8.833], [2.621, 6.067, 5.873], [0.41, 0.564, 3.997], [5.806, 1.524, 3.142], [0.153, 6.707, 0.767], [9.478, 10.446, 0.786], [7.526, 0.682, 11.221], [0.677, 3.218, 7.46], [10.725, 8.583, 10.717], [11.05, 1.746, 5.988], [8.672, 4.269, 7.371], [4.956, 9.3, 5.207], [9.931, 7.97, 6.862], [8.545, 10.724, 8.67], [2.872, 9.216, 0.34], [7.909, 4.127, 10.722], [11.642, 11.197, 5.996], [1.888, 11.243, 5.735], [4.751, 5.264, 12.598], [1.776, 12.041, 11.119], [6.838, 1.096, 7.37], [5.288, 13.016, 8.334], [3.447, 1.823, 5.563], [3.678, 4.286, 2.489], [13.236, 11.845, 1.066], [12.037, 10.342, 9.898], [10.662, 0.444, 8.931], [6.909, 10.289, 11.832], [2.444, 1.382, 0.252], [11.941, 5.112, 5.556], [11.66, 1.723, 3.67], [1.295, 7.673, 10.143], [5.684, 6.27, 9.042], [10.912, 2.659, 11.793], [6.324, 6.154, 4.749], [8.953, 3.51, 3.184], [11.663, 5.271, 9.048], [9.807, 6.052, 13.134], [5.906, 2.229, 0.919], [1.188, 4.052, 11.267], [0.165, 10.117, 2.653], [3.545, 12.019, 2.613], [10.505, 7.864, 3.013], [6.435, 8.471, 1.598]]}}, "notes_on_the_results": {"why_null": "Values of r2scan_gap_ev and hse06_gap_ev that aren't known to be sound are left out."}, "run_times": ["the first learned potential's quench at 0.5 K/ps in LAMMPS, 4 melts to a run, 4 runs (400 atoms): 6,451 to 6,506 s each on 4 vCPUs (AMD EPYC).", "the second learned potential's quench at 0.5 K/ps in LAMMPS, 16 melts to a run: 7,286 s on 16 vCPUs (AMD EPYC).", "the second learned potential's quench of small cells in LAMMPS, 6 cells to a run: 143 s on 8 vCPUs (AMD EPYC).", "r²SCAN-D3 relaxation of the atoms in the DFT code, 6 cells to a run: 703 s on 16 vCPUs (Intel Xeon).", "HSE06 single point, 6 cells to a run: 178 s on 16 vCPUs (AMD EPYC).", "r²SCAN-D3 single point, 6 cells to a run: 116 s on 16 vCPUs (Intel Xeon)."]}